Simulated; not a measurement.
{"property": "segregation of a dopant, solute or vacancy to a planar fault", "host": "Ru", "host_structure": "hcp", "fault": "top of the slip by 1/3[1 -1 0 0] on (0 0 0 1)", "guest": "Cr on a site of Ru", "series": ["Guests on sites of Ru at the top of the slip by 1/3[1 -1 0 0] on (0 0 0 1) in hcp Ru"], "definition": "A segregation energy is that of the cell with the guest at a site, less that with it at the reference, 9.7 Å from the fault's middle. A negative one means that the fault binds the guest. The crystal has slipped by 0.56 of the vector, where its energy is highest, so a negative one lowers the barrier to slip.", "method": "r²SCAN, with plane waves and PAW, in a fixed periodic cell of 120 sites, in which the faults lie 21 Å apart and the guest 9.4 Å from its images. The learned potential PET-MAD, which knows no charge, relaxed 15 starts, with the guest or its neighbours pushed off each site. r²SCAN relaxed every atom, from each ideal site, keeping each start's symmetry, with each atomic plane's centre held sideways. The plane waves faded out smoothly about a cutoff of 480 eV, with Gaussian smearing of 0.2 eV, and energies are taken to zero width. It was relaxed on 4×4×1 k-points, and its energy is on 7×7×2. The DFT code's search for lower electronic states ran on each final structure, on the coarser mesh, and included magnetic ones. PBEsol and RPBE repeated the main sites as single points on r²SCAN's structures, at 390 and 390 eV. The structures were scaled by 0.996 for PBEsol and 1.011 for RPBE, which brings the pure host to that functional's own volume. There is no spin–orbit coupling, and no vibration or temperature. Neighbours are listed out to 3.22 Å, or to 1.22 times the nearest one's distance if that is more.", "known_errors": "These segregation energies haven't been checked against measurements. Wider or longer cells, or denser k-meshes, moved the energies of ten substitutional solutes in nonmagnetic elemental metals by 0.005 eV (5%) on average, and at most by 0.02. Larger cells weren't tried in compounds. A search with three times the starts and no symmetry changed one of 13 cases drawn at random, none of them an interstitial, by over 0.01 eV. That was Ni in TiN, by 0.06, which can leave its site in several directions. A metal's expansion is an estimate, corrected by the finer mesh's stress and a guessed stiffness, and can differ by 0.05 Å from its relaxed structure's.", "doubts": ["Some of these results are doubtful; see the notes after them."], "segregation_energy_on_the_site_nearest_the_fault's_middle_eV": {"r2SCAN": -0.163, "PBEsol": 0.051, "RPBE": 0.001}, "agreement": "The methods disagree on the sign. They span 0.214, or 299% of their mean size.", "sites": [{"height_ang": -1.15, "segregation_energy_eV": {"r2SCAN": -0.163, "PBEsol": 0.051, "RPBE": 0.001}, "r2SCAN": {"without_the_guest": {"neighbours_ang": "3 Ru at 2.618, 2 Ru at 2.673, 6 Ru at 2.704, 1 Ru at 3.219", "bader_charge_e": -0.02}, "neighbours_ang": "2 Ru at 2.622, 3 Ru at 2.650, 2 Ru at 2.692, 2 Ru at 2.713, 2 Ru at 2.719, 1 Ru at 3.196", "move_off_the_site_ang": 0.02, "bader_charge_e": 0.85, "moment_muB": 2.41, "segregation_on_the_coarser_mesh_eV": -0.14}}, {"height_ang": -3.25, "segregation_energy_eV": {"r2SCAN": -0.046, "PBEsol": -0.07, "RPBE": -0.067}, "r2SCAN": {"without_the_guest": {"neighbours_ang": "3 Ru at 2.618, 3 Ru at 2.633, 6 Ru at 2.704", "bader_charge_e": 0.02}, "neighbours_ang": "3 Ru at 2.583, 3 Ru at 2.634, 4 Ru at 2.692, 2 Ru at 2.697", "move_off_the_site_ang": 0.02, "bader_charge_e": 0.86, "moment_muB": 1.7, "segregation_on_the_coarser_mesh_eV": -0.03}}, {"height_ang": -5.37, "segregation_energy_eV": {"r2SCAN": 0.02}, "r2SCAN": {"without_the_guest": {"neighbours_ang": "3 Ru at 2.633, 3 Ru at 2.654, 6 Ru at 2.704", "bader_charge_e": 0.0}, "neighbours_ang": "3 Ru at 2.617, 3 Ru at 2.643, 6 Ru at 2.696", "move_off_the_site_ang": 0.0, "bader_charge_e": 0.85, "moment_muB": 1.85, "segregation_on_the_coarser_mesh_eV": 0.024}}, {"height_ang": -7.52, "segregation_energy_eV": {"r2SCAN": 0.013}, "r2SCAN": {"without_the_guest": {"neighbours_ang": "3 Ru at 2.643, 3 Ru at 2.654, 6 Ru at 2.704", "bader_charge_e": -0.01}, "neighbours_ang": "3 Ru at 2.633, 3 Ru at 2.649, 6 Ru at 2.696", "move_off_the_site_ang": 0.0, "bader_charge_e": 0.85, "moment_muB": 2.0, "segregation_on_the_coarser_mesh_eV": 0.012}}, {"height_ang": 9.65, "role": "the reference", "stands_at_eV": 0.0, "r2SCAN": {"without_the_guest": {"neighbours_ang": "3 Ru at 2.636, 3 Ru at 2.643, 6 Ru at 2.704", "bader_charge_e": 0.0}, "neighbours_ang": "3 Ru at 2.625, 3 Ru at 2.631, 6 Ru at 2.695", "move_off_the_site_ang": 0.0, "bader_charge_e": 0.86, "moment_muB": 1.86}}], "change_in_the_fault's_energy_for_each_percent_of_those_sites_mJ_per_m2": {"about": "It's an estimate for dilute guests spread at random, with no segregation. One part sums the energies on the 6 atomic planes of Ru nearest the fault, and is uncertain by about 2.0, from the reference alone. The other is from the fault's own stress, as each per cent changes the lattice by −0.024%, taken as alike along all axes.", "r2SCAN": -9.7, "its_parts": {"from_the_sites": -9.5, "from_the_lattice": -0.2}}, "relaxation_volume_at_the_reference_from_the_cell's_pressure_r2SCAN_ang3": -1.0, "clean_fault_r2SCAN": {"energy_mJ_per_m2": 1026, "expansion_along_the_normal_ang": 0.11, "volume_for_each_site_ang3": 13.57}, "perfect_crystal_r2SCAN": {"space_group": "P6_3/mmc (194)", "unstrained_cell_to_which_the_indices_refer": {"a_ang": 2.704, "b_ang": 2.704, "c_ang": 4.263, "alpha": 90.0, "beta": 90.0, "gamma": 120.0}, "bulk_modulus_at_fixed_shape_and_sites_GPa": 338}, "structures_r2SCAN": {"about": "The atoms are those nearest the guest, in Å from it, with z along the fault's normal.", "cell_ang": [[8.113, -4.684, 0.0], [0.0, 9.368, 0.0], [0.0, 0.874, 21.427]], "at_a_height_of_-1.15_ang": ["Cr 0.000 0.000 0.000", "Ru -1.345 -0.766 -2.117", "Ru 1.345 -0.766 -2.117", "Ru 0.000 1.568 -2.134", "Ru -1.358 0.103 2.274", "Ru 1.358 0.103 2.274", "Ru -1.353 -2.327 -0.008", "Ru 1.353 -2.327 -0.008", "Ru 1.354 2.351 -0.012", "Ru -1.354 2.351 -0.012", "Ru 2.718 0.011 -0.027", "Ru -2.718 0.011 -0.027", "Ru 0.000 -2.239 2.281", "Ru 0.000 2.436 2.274", "Ru 0.000 -3.109 -2.115", "Ru 2.697 1.567 -2.117", "Ru -2.697 1.567 -2.117", "Ru -2.706 -2.239 2.287", "Ru 2.706 -2.239 2.287", "Ru 0.000 0.009 -4.234", "Ru 2.705 2.445 2.284", "Ru -2.705 2.445 2.284", "Ru 0.000 0.883 4.381", "Ru -2.703 -3.114 -2.124", "Ru 2.703 -3.114 -2.124", "Ru 4.056 -0.774 -2.128", "Ru -4.056 -0.774 -2.128", "Ru -1.352 3.911 -2.124", "Ru 4.056 0.105 2.285", "Ru -4.056 0.105 2.285"], "at_the_reference": ["Cr 0.000 0.000 0.000", "Ru 1.343 0.775 2.118", "Ru 0.000 -1.551 2.118", "Ru -1.343 0.775 2.118", "Ru 1.343 0.775 -2.126", "Ru -1.343 0.775 -2.126", "Ru 0.000 -1.552 -2.125", "Ru 1.342 2.336 0.001", "Ru -1.342 2.336 0.001", "Ru 2.695 -0.005 0.001", "Ru -1.352 -2.331 0.001", "Ru 1.352 -2.331 0.001", "Ru -2.695 -0.005 0.001", "Ru -2.702 -1.560 2.121", "Ru 2.702 -1.560 2.121", "Ru 0.000 3.121 2.120", "Ru -2.702 -1.560 -2.128", "Ru 2.702 -1.560 -2.128", "Ru 0.000 3.121 -2.129", "Ru 0.000 -0.001 4.245", "Ru 0.000 -0.001 -4.265", "Ru 2.704 3.121 2.122", "Ru 4.055 0.781 2.122", "Ru 1.351 -3.903 2.122", "Ru -4.055 0.781 2.122", "Ru -2.704 3.121 2.122", "Ru 4.055 0.781 -2.130", "Ru -4.055 0.781 -2.130", "Ru -2.704 3.121 -2.129", "Ru -1.351 -3.903 -2.130"]}, "notes_on_the_results": {"doubts": ["In PBEsol the largest moments at the main sites are 0, 0 and 0 μB, unlike r²SCAN's, so its energies are of another magnetic state.", "In RPBE the largest moments at the main sites are 0, 1.58 and 0 μB, unlike r²SCAN's, so its energies are of another magnetic state.", "r²SCAN gave the host's atoms moments of up to 0.24 μB, though it isn't a magnet. It tends to overstate metals' magnetism."]}, "run_times": ["r²SCAN relaxation of the perfect crystal, in the DFT code (2 atoms): 19 s on 8 vCPUs (AMD EPYC).", "r²SCAN single points of the perfect crystal, in the DFT code (10 atoms): 38 s on 8 vCPUs (AMD EPYC).", "r²SCAN relaxations and single points along a slip, in the DFT code, 2 runs (10 atoms): 110 to 1,107 s each on 16 vCPUs (AMD EPYC).", "a search of a guest's sites and forms on the learned potential PET-MAD (120 atoms): 50 s on 16 vCPUs (Intel Xeon).", "r²SCAN runs of the wide cell without a guest, in the DFT code, 2 runs (120 atoms): 144 to 1,197 s each on 16 vCPUs (AMD EPYC).", "r²SCAN relaxation and single point of a guest at one site, in the DFT code, 5 runs (120 atoms): 1,413 to 1,839 s each on 32 vCPUs (AMD EPYC, Intel Xeon).", "PBEsol search for the perfect crystal's volume, in the DFT code (2 atoms): 7 s on 8 vCPUs (AMD EPYC).", "PBEsol single points on r²SCAN's structures, in the DFT code (120 atoms): 1,395 s on 16 vCPUs (AMD EPYC).", "PBEsol single points on r²SCAN's structures, in the DFT code, 2 runs (120 atoms): 553 to 1,680 s each on 32 vCPUs (AMD EPYC).", "RPBE search for the perfect crystal's volume, in the DFT code (2 atoms): 9 s on 8 vCPUs (AMD EPYC).", "RPBE single points on r²SCAN's structures, in the DFT code, 3 runs (120 atoms): 1,301 to 1,976 s each on 16 vCPUs (AMD EPYC)."]}